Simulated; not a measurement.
{"subject": "Segregation of F in place of O, at charge +1, to the (100) twin boundary of HfO2 (monoclinic)", "series": ["Guests in place of O at the (100) twin boundary of HfO2 (monoclinic), in which the guest or its charge changes", "F in place of O, at charge +1, at the grain boundaries of HfO2 (monoclinic), in which the boundary changes"], "method": "Plane-wave PAW r²SCAN, at a cutoff of 570 eV, with no spin–orbit coupling, zero-point energy or entropy. The periodic cell has 288 sites and one guest for every 1.10 nm² of the boundary, 10.6 Å from its images. Its size is fixed, and its second boundary is 15.1 Å away. The learned potential PET-MAD proposed forms at the boundary from 33 starts, and another from 30 more. r²SCAN relaxed 4 of those forms, mostly the likeliest to be lowest, and then 3 distortions of its lowest. The perfect crystal, in a cell of 240 sites, was searched likewise. Throughout, the perfect crystal included, the guest replaces one O atom. It may prefer another sort of site, which isn't compared here. A guest beside a vacancy wasn't tried, and a large one may lie lower there. Relaxations ran to 0.015 eV/Å, looser than the program's default, on 2 k-points with a Gaussian smearing of 0.01 eV. Each energy is a single point, with a search for lower electronic states, extrapolated to no smearing. The other cells' meshes are about as dense. The other methods are such single points on r²SCAN's lowest structures, scaled to their own volume of HfO2: HSE06 (510 eV, lengths × 1), DD-PBE0 (510 eV, lengths × 1.001) and PBEsol (510 eV, lengths × 0.9974). DD-PBE0 is the dielectric-dependent hybrid, with 22.0% of exact exchange, from r²SCAN's ε∞ of the crystal. The hybrids' search is the program's lighter one, without its test of stability. The cell's charge is fixed, on a uniform background. No energy or level is corrected for its images, whose effect only partly cancels between sites, and the boundary has no space charge of its own. Levels are one-electron energies, averaged over the k-points and counted from the perfect crystal's valence edge in the same method. Up to four near the gap are listed, if they lie in it or have a fifth of their weight near the guest. Neighbours are an element's atoms up to 1.25 times as far as its nearest. A segregation energy is a form's energy less that of the guest's lowest form in the perfect crystal, so a negative one means that the boundary binds it. For that, the perfect crystal's form was copied to places in the middle of a grain of the same cell and relaxed there, and their mean is the zero. The other methods take one copy, and are corrected by how far that lies from the mean in r²SCAN. Whether the guest would dissolve or precipitate isn't tested.", "known_errors": "In our tests on 5 cases in oxides, twice the area moved the lowest segregation energy by 0.07 eV on average (12% of the mean size, and at most 0.29 eV). Harder searches on other potentials found a form over 0.05 eV lower, in the bulk or at the boundary, in none of 12 random cases.", "lab_check": "Our segregation energies in oxides have no lab check, as we found no usable measurement.", "clean_boundary": {"method": "r²SCAN", "crystal": "monoclinic", "disorientation_deg": 180.0, "energy_J_m2": 0.073, "excess_volume_A": 0.02, "work_of_separation_J_m2": 3.77, "roomiest_hole_radius_A": 2.03, "roomiest_hole_radius_in_the_bulk_A": 2.03, "repeat_in_coincidence_cells": 1, "found_by": "A search of 1,603 trials on interatomic potentials, ranked by the learned PET-MAD, varied the grains' slide, the boundary's number of atoms and its repeat, at the crystal's composition. r²SCAN relaxed the lowest candidates, and this is the lowest of those that ended soundly, or the simplest that ties with it."}, "gap_of_the_perfect_crystal_eV": {"r²SCAN": 4.59, "HSE06": 5.68, "DD-PBE0": 6.15, "PBEsol": 4.0}, "in_the_perfect_crystal": [{"form": "in place of O", "r²SCAN": {"site_without_the_guest": {"neighbours": "3 Hf at a mean 2.08 Å and 9 O at a mean 2.80 Å", "Voronoi_volume_A3": 13.2}, "guest_to_neighbours_A": {"Hf": [2.15, 2.18, 2.28], "O": [2.48, 2.54, 2.7, 2.75, 2.76, 2.77, 2.86, 2.94, 2.94]}, "guest_Voronoi_volume_A3": 13.4, "largest_move_of_the_host_A": 0.14, "guest_Bader_charge_e": -0.81, "levels": []}}, {"form": "in place of O", "r²SCAN": {"site_without_the_guest": {"neighbours": "4 Hf at a mean 2.20 Å and 8 O at a mean 2.75 Å", "Voronoi_volume_A3": 12.2}, "guest_to_neighbours_A": {"Hf": [2.22, 2.29, 2.31, 2.46], "O": [2.53, 2.55, 2.58, 2.63, 2.67, 2.82, 2.84, 2.9]}, "guest_Voronoi_volume_A3": 12.6, "largest_move_of_the_host_A": 0.12, "guest_Bader_charge_e": -0.83, "levels": [], "above_the_lowest_eV": 0.48}}], "in_a_grains_middle": [{"form": "in place of O", "r²SCAN": {"site_without_the_guest": {"neighbours": "3 Hf at a mean 2.08 Å and 9 O at a mean 2.80 Å", "Voronoi_volume_A3": 13.2}, "guest_to_neighbours_A": {"Hf": [2.15, 2.19, 2.28], "O": [2.48, 2.54, 2.7, 2.75, 2.77, 2.78, 2.86, 2.94, 2.95]}, "guest_Voronoi_volume_A3": 13.4, "largest_move_of_the_host_A": 0.14, "guest_Bader_charge_e": -0.81, "levels": [], "copies_from_their_mean_eV": [0.0, 0.0, 0.0, 0.0]}, "HSE06": {"levels": []}}], "at_the_boundary": [{"form": "in place of O, 2.2 Å from the plane", "such_places_per_nm2": 14.58, "r²SCAN": {"site_without_the_guest": {"neighbours": "3 Hf at a mean 2.08 Å and 9 O at a mean 2.79 Å", "Voronoi_volume_A3": 13.2}, "guest_to_neighbours_A": {"Hf": [2.15, 2.21, 2.27], "O": [2.47, 2.54, 2.7, 2.75, 2.75, 2.77, 2.85, 2.91, 2.97]}, "guest_Voronoi_volume_A3": 13.4, "largest_move_of_the_host_A": 0.14, "guest_Bader_charge_e": -0.81, "levels": [], "segregation_energy_eV": -0.02}, "HSE06": {"levels": []}}, {"form": "in place of O, 2.9 Å from the plane (the roomiest site)", "such_places_per_nm2": 14.58, "r²SCAN": {"site_without_the_guest": {"neighbours": "3 Hf at a mean 2.08 Å and 9 O at a mean 2.80 Å", "Voronoi_volume_A3": 13.2}, "guest_to_neighbours_A": {"Hf": [2.16, 2.19, 2.28], "O": [2.49, 2.55, 2.7, 2.76, 2.76, 2.77, 2.87, 2.91, 2.96]}, "guest_Voronoi_volume_A3": 13.5, "largest_move_of_the_host_A": 0.15, "guest_Bader_charge_e": -0.81, "levels": [], "segregation_energy_eV": -0.01}}, {"form": "in place of O, 0.3 Å from the plane (the tightest site)", "such_places_per_nm2": 14.58, "r²SCAN": {"site_without_the_guest": {"neighbours": "4 Hf at a mean 2.20 Å and 8 O at a mean 2.75 Å", "Voronoi_volume_A3": 12.3}, "guest_to_neighbours_A": {"Hf": [2.26, 2.26, 2.34, 2.43], "O": [2.54, 2.59, 2.6, 2.62, 2.62, 2.84, 2.86, 2.88]}, "guest_Voronoi_volume_A3": 12.8, "largest_move_of_the_host_A": 0.13, "guest_Bader_charge_e": -0.83, "levels": [], "segregation_energy_eV": 0.49}}], "lowest_form": {"segregation_energy_eV": {"r²SCAN": -0.02, "HSE06": -0.02, "DD-PBE0": -0.02, "PBEsol": -0.02}, "agreement": "In r²SCAN, HSE06, DD-PBE0 and PBEsol the value is within 0.05 eV of zero."}, "structure": {"about": "The lowest form at the boundary, relaxed in r²SCAN, in Å, from the guest outwards. The boundary is normal to z.", "cell": [[10.363, 5.295, 0.0], [0.0, 10.59, 0.0], [0.0, 0.0, 30.297]], "atoms": "F 0.00 0.00 0.00; Hf -1.17 0.03 -1.80; Hf 1.59 -0.97 1.19; Hf -0.73 1.81 1.16; O 0.40 0.43 2.40; O -1.75 1.73 -0.63; O 0.79 -2.58 0.07; O 2.54 -0.85 -0.61; O 0.81 2.63 0.07; O -2.56 -0.89 -0.62; O 0.34 -1.25 -2.54; O 0.42 1.39 -2.53; O -2.18 0.44 1.97; O 0.44 -2.22 2.54; O 3.02 0.43 1.99; Hf 1.90 -2.62 -1.67; O -2.16 -2.20 1.98; Hf -1.09 -0.92 3.39; Hf 1.91 2.67 -1.67; Hf -0.68 -3.57 1.12; O 3.43 1.78 -0.62; Hf -3.68 -0.92 1.11; O -1.77 -3.54 -0.61; O 0.41 3.09 2.53; O -2.25 1.25 -3.08; O -2.17 -1.39 -3.08; Hf 1.48 -0.04 -3.94; O 3.02 -2.21 1.99; Hf 1.92 1.73 3.38; O -2.16 3.09 1.98; Hf 4.07 0.03 -1.67; O 2.94 1.25 -3.05; O 3.02 -1.40 -3.04; Hf -3.26 -2.63 -1.68; Hf -3.27 2.68 -1.67; O 0.44 -3.90 -2.54; O 3.01 3.08 1.98; Hf 1.50 4.38 1.13; O 0.37 4.04 -2.54; Hf -0.67 2.63 -3.95; Hf -0.68 -2.69 -3.95; O 3.40 -3.52 -0.61; Hf 4.51 1.74 1.12; Hf -3.27 1.73 3.41; O -0.04 0.85 -4.96; O -4.35 -2.62 0.06; O -4.35 2.67 0.07; O 2.57 0.00 4.42; O -2.61 0.01 4.43; O 2.57 4.41 -0.62; O 5.17 0.02 0.06; O -5.17 0.02 0.05; O -0.01 -0.87 5.12; O 0.00 -5.27 0.06; Hf 1.92 -3.58 3.42; O 0.84 -1.79 -4.96; O -2.15 3.89 -3.05; O -4.78 0.43 2.51; Hf 4.11 -0.91 3.41; O -1.75 -2.63 4.43; Hf -3.74 -0.04 -3.96; O -1.76 2.67 4.43; O 0.82 1.76 5.10; O 0.40 -4.86 2.52; O -2.23 -4.04 -3.06; O -4.75 1.39 -2.54; O -4.82 -1.26 -2.54; Hf -1.10 -5.27 -1.67; Hf -1.10 4.40 3.41; O -2.20 -4.86 1.99; O 3.03 3.90 -3.06; O -4.75 -2.21 2.51; Hf -3.27 -3.56 3.39; O 0.84 3.51 -4.97; O 3.42 2.65 4.43; O 3.44 -2.64 4.44; O 2.56 -0.02 -5.67; O -2.63 -0.02 -5.68; O 0.84 -3.52 5.14; Hf 1.49 0.02 6.18; O -1.76 2.63 -5.67; O -1.76 -2.67 -5.68; Hf 4.50 2.61 -3.93; Hf 4.50 -2.68 -3.93; O -4.75 -3.91 -2.54; O -0.04 -4.44 -4.97; O -2.59 -6.19 -0.61; Hf 1.49 5.26 -3.94; Hf -0.67 -2.62 6.19; O 2.99 5.73 1.99; Hf -0.67 2.67 6.18; O -0.02 4.42 5.13; O -4.36 -1.79 -4.98; Hf -1.11 0.87 -6.72; Hf 4.09 4.37 3.39; Hf 4.07 5.32 -1.68; O -4.35 1.77 5.13; O 3.42 2.62 -5.67; O 3.42 -2.67 -5.67; O 5.14 0.85 -4.96; Hf -3.69 0.02 6.19; Hf 1.91 -1.78 -6.73; O -4.78 -4.86 2.52; Hf -3.70 -6.20 1.12; O 5.17 -0.87 5.14; O -2.60 -5.27 4.45; O 2.58 5.30 4.45; O -2.22 -1.26 7.04; O -2.15 1.39 7.04; O -4.35 -3.52 5.13; Hf -3.70 -5.33 -3.94; O 0.36 -0.41 -7.58; O 0.37 1.25 7.55; Hf -3.27 -1.78 -6.73; O 0.45 -1.40 7.56; O 2.96 -1.26 7.04; O 3.03 1.38 7.04; O 2.95 6.55 -3.05; Hf 1.91 3.52 -6.73; Hf 4.07 0.87 -6.72; O 0.44 2.23 -7.58; Hf 4.51 -2.63 6.19; Hf 4.51 2.67 6.18; Hf -1.11 -4.43 -6.73; O 2.56 5.27 -5.68; O 0.43 -3.06 -7.58; O -2.62 -5.32 -5.67; Hf -3.27 3.52 -6.72; Hf 1.49 5.31 6.20; O -2.14 -3.91 7.04; O -2.15 -0.56 -8.11; O -2.22 4.03 7.04; Hf 4.52 7.01 1.12; Hf -1.10 -0.04 8.44; O 5.16 4.42 5.13; O 0.45 3.89 7.56; O -4.82 -6.55 -2.53; O 0.37 -4.05 7.57; O 2.96 4.03 7.04; O -2.23 2.09 -8.10; O 3.03 -0.55 -8.10; O 2.95 2.09 -8.10; Hf -3.69 -5.27 6.20; O -4.82 -0.41 -7.58; O -2.23 -3.20 -8.11; O 0.36 4.88 -7.58; O -4.73 -1.40 7.56; Hf 1.92 2.61 8.44; O -4.81 1.24 7.56; Hf 1.92 -2.69 8.44; Hf 1.48 0.81 -8.98; Hf -0.68 -1.84 -8.98; O 2.95 -3.20 -8.11; O -4.75 2.23 -7.58; O -4.75 -7.51 2.52; Hf 4.08 -0.04 8.44; Hf -3.26 2.61 8.44; O 5.13 6.16 -4.97; Hf -3.26 -2.69 8.44; O -4.75 -3.06 -7.58; Hf -0.68 3.45 -8.98; O -4.35 -7.09 -4.97; Hf -3.70 0.81 -8.98; O -1.75 -1.79 9.47; O -4.82 -4.05 7.57; O 2.56 0.85 9.47; O -2.62 0.85 9.47; O 3.03 4.74 -8.11; Hf 4.06 6.17 -6.73; Hf -1.10 -5.34 8.44; O 0.83 -0.95 -10.02; Hf 1.48 -4.49 -8.98; O -0.03 1.70 -10.02; O 3.04 6.68 7.04; O -0.02 -0.03 10.18; Hf 4.50 -1.84 -8.98; O -2.15 -5.85 -8.10; O 3.43 -1.80 9.47; O -1.75 3.50 9.47; O 0.84 2.62 10.18; O 0.84 -2.67 10.18; Hf 4.50 3.45 -8.98; O -0.03 -3.59 -10.02; O -4.82 -5.71 -7.58; O 3.44 3.50 9.47; Hf -3.70 -4.49 -8.98; Hf 4.08 5.25 8.44; O -2.62 -4.44 9.47; O 0.83 4.35 -10.02; O -4.35 -0.95 -10.02; O -1.77 -1.83 -10.71; O 2.57 0.81 -10.71; O -2.61 0.81 -10.71; O -4.73 -6.70 7.57; Hf 1.48 0.87 11.23; O -4.34 2.62 10.18; O -4.34 -2.67 10.18; Hf -0.67 -1.78 11.23; O 3.41 -1.83 -10.71; O 5.15 1.70 -10.02; O -1.77 3.46 -10.71; O 5.16 -0.03 10.18; O -0.03 5.27 10.18; O 2.56 6.15 9.47; O 3.41 3.46 -10.71; Hf -0.67 3.51 11.23; Hf -3.70 0.87 11.23; O -2.61 -4.48 -10.71; Hf -1.11 1.74 -11.77; Hf 1.91 -0.90 -11.77; Hf 1.48 -4.43 11.23; Hf 4.51 -1.78 11.23; Hf -3.27 -0.90 -11.77; O -2.22 -0.42 12.09; Hf -1.11 -3.55 -11.77; O 2.96 -0.42 12.09; O -2.15 2.23 12.09; O 5.16 5.27 10.18; Hf 4.07 1.74 -11.77; O -4.35 -6.24 -10.02; O 2.57 6.11 -10.71; Hf 4.51 3.51 11.23; Hf -3.70 -4.43 11.23; O 0.45 -0.56 12.61; O 0.39 0.39 -12.63; O -2.15 -3.07 12.09; O 3.03 2.23 12.09; Hf 1.91 4.39 -11.77; O 0.37 2.09 12.61; O 0.42 -2.26 -12.63; O 3.03 -3.07 12.09; O 0.42 3.04 -12.63; O 0.36 -3.21 12.61; O 5.15 7.00 -10.02; O -2.20 0.39 -13.17; O 2.96 4.88 12.09; O 0.45 4.74 12.61; O -4.74 -0.56 12.61; O 2.98 0.39 -13.17; O -4.80 0.39 -12.63; O -2.17 -2.26 -13.17; Hf -1.11 0.80 13.48; O 0.39 -4.90 -12.63; O -2.22 -5.71 12.09; O -4.82 2.09 12.61; O -4.76 -2.26 -12.63; O -2.17 3.04 -13.17; O 3.01 -2.26 -13.17; Hf -3.27 -6.20 -11.77; Hf 1.92 -1.84 13.48; O 3.01 3.04 -13.17; O -4.82 -3.21 12.61; Hf -3.26 -1.84 13.48; Hf 1.92 3.45 13.48; Hf -0.68 -0.90 -14.03; Hf 4.07 0.80 13.48; Hf 1.48 1.74 -14.03; O -2.20 -4.90 -13.17; Hf -1.11 -4.49 13.48; Hf -3.26 3.45 13.48; Hf 4.07 7.04 -11.77; O -4.80 -4.90 -12.63; Hf 1.48 -3.55 -14.03; Hf -3.70 1.74 -14.03; O 2.98 5.69 -13.17; O -1.76 -0.95 14.52; O -4.74 -5.85 12.61; Hf -0.68 4.39 -14.03; Hf 4.50 -0.91 -14.03; O 2.57 1.70 14.52; O -2.62 1.70 14.52; Hf -3.70 -3.55 -14.03; O 3.42 -0.95 14.52; O -0.02 0.81 -15.08; O 2.57 -3.60 14.52; O -2.62 -3.60 14.52; O 0.82 -1.83 -15.08; O -1.76 4.35 14.52; Hf 4.07 6.10 13.48; Hf 4.50 4.39 -14.03; O -4.76 -7.55 -12.63; O 0.82 3.46 -15.08; O 3.42 4.35 14.52; O -0.02 -4.48 -15.08; O -4.36 -1.83 -15.08; O 5.16 0.81 -15.08; O 5.16 6.11 -15.08; O -4.36 -7.13 -15.08"}, "run_times": ["relaxations with the learned potential PET-MAD, which propose the guest's sites, 2 runs (240 to 288 atoms): 319 to 395 s each on 16 vCPUs (AMD EPYC).", "r²SCAN relaxation, 19 runs (240 to 288 atoms): 189 to 1,168 s each on 16 vCPUs (AMD EPYC, AMD EPYC 9755, Intel Xeon).", "drawing starts for a learned potential, 2 runs (240 to 288 atoms): 3 s each on 4 vCPUs (Intel Xeon).", "relaxations with a learned potential, and not DFT, 2 runs (240 to 288 atoms): 5 to 7 s each on one shared H100.", "r²SCAN single point, with a search for lower electronic states, in the DFT code, 6 runs (240 to 288 atoms): 588 to 1,161 s each on 32 vCPUs (AMD EPYC, AMD EPYC 9755).", "r²SCAN single point, with a search for lower electronic states, in the DFT code, 5 runs (240 to 288 atoms): 28 to 42 s each on one H100.", "r²SCAN band edges of the perfect crystal (12 atoms): 4 s on 16 vCPUs (AMD EPYC).", "HSE06 stresses of the perfect crystal, for its lattice, in the DFT code (12 atoms): 42 s on 16 vCPUs (AMD EPYC).", "HSE06 single point, with a search for lower electronic states, in the DFT code, 3 runs (288 atoms): 118 to 120 s each on one H100.", "HSE06 band edges of the perfect crystal (12 atoms): 14 s on 16 vCPUs (AMD EPYC).", "r²SCAN electronic permittivity of the perfect crystal (12 atoms): 29 s on 16 vCPUs (AMD EPYC).", "DD-PBE0 stresses of the perfect crystal, for its lattice, in the DFT code (12 atoms): 34 s on 16 vCPUs (AMD EPYC).", "DD-PBE0 single point, with a search for lower electronic states, in the DFT code, 3 runs (288 atoms): 142 to 148 s each on one H100.", "DD-PBE0 band edges of the perfect crystal (12 atoms): 16 s on 16 vCPUs (AMD EPYC).", "PBEsol stresses of the perfect crystal, for its lattice, in the DFT code (12 atoms): 10 s on 16 vCPUs (AMD EPYC).", "PBEsol single point, with a search for lower electronic states, in the DFT code, 3 runs (288 atoms): 22 to 27 s each on one H100.", "PBEsol band edges of the perfect crystal (12 atoms): 4 s on 16 vCPUs (AMD EPYC).", "r²SCAN relaxation (288 atoms): 19 s on one H100."]}